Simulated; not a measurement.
{"series": "Adsorption of GeH4 on the Cl-ended (100) faces of Si and Ge", "what_changes": "the share of Ge", "about": "These values are gathered from the members' own records, and the series may have further members that aren't given here. A pair of members is compared in the methods that have both. The methods disagree on it if two put it in opposite orders, each by more than any stated margin, and it's otherwise too close to tell if one is within that margin. Signs are counted likewise. A percentage is null where the mean size is within the margin. Agreement between methods doesn't show that they're right.", "quantities": [{"quantity": "adsorption energy, in eV", "methods_and_checks": ["Plane-wave PAW DFT, with one adsorbate in a periodic slab's cell. A learned potential proposed the poses, r²SCAN+rVV10 relaxed the best, and the other functionals took its lowest structure, which they relaxed again on metals and left as it was elsewhere, so another form may be lower in them. Each value is for the lowest structure found in which the adsorbate stays whole, counted from the clean slab and the free adsorbate, and is negative for binding. A member that reacted in every start, or in effect in its lowest structure, is missing. Reactions weren't searched for and no barrier was calculated, so a member with no remark on a lower product may be only metastable too. Members can also differ in their cell, as each one's coverage shows, and unlike surfaces in their slab's thickness and in how fully they're ended."], "members": [{"member": "Si(100)-(2×1), with one Cl on each dimer atom", "note": "0.8 per nm²; no bond to the surface; its class is unchecked against measurements", "r²SCAN+rVV10": -0.14, "rev-vdW-DF2": -0.13, "RPBE-D3": -0.15, "HSE06-D3": -0.18, "ωB97M-V": -0.16}, {"member": "Si₀.₅Ge₀.₅(100)-(2×1), with one Cl on each dimer atom", "note": "0.8 per nm²; no bond to the surface; its class is unchecked against measurements", "r²SCAN+rVV10": -0.14, "rev-vdW-DF2": -0.13, "RPBE-D3": -0.14, "HSE06-D3": -0.18, "ωB97M-V": -0.16}, {"member": "Ge(100)-(2×1), with one Cl on each dimer atom", "note": "0.8 per nm²; no bond to the surface; its class is unchecked against measurements", "r²SCAN+rVV10": -0.14, "rev-vdW-DF2": -0.12, "RPBE-D3": -0.14, "HSE06-D3": -0.19, "ωB97M-V": -0.16}], "agreement": {"margin": 0.05, "all methods": {"on_each_member's_sign": {"agree": 3, "disagree": 0}, "on_each_pair's_order": {"agree": 0, "disagree": 0, "too_close_to_tell": 3}}, "rev-vdW-DF2 against r²SCAN+rVV10": {"on_each_member's_sign": {"agree": 3, "disagree": 0}, "on_each_pair's_order": {"agree": 0, "disagree": 0, "too_close_to_tell": 3}, "mean_difference": 0.0133, "mean_absolute_difference_as_percent_of_the_mean_size": 9.5, "mean_absolute_difference_in_changes_between_members_as_percent_of_their_mean_size": null}, "RPBE-D3 against r²SCAN+rVV10": {"on_each_member's_sign": {"agree": 3, "disagree": 0}, "on_each_pair's_order": {"agree": 0, "disagree": 0, "too_close_to_tell": 3}, "mean_difference": -0.00333, "mean_absolute_difference_as_percent_of_the_mean_size": 2.4, "mean_absolute_difference_in_changes_between_members_as_percent_of_their_mean_size": null}, "HSE06-D3 against r²SCAN+rVV10": {"on_each_member's_sign": {"agree": 3, "disagree": 0}, "on_each_pair's_order": {"agree": 0, "disagree": 0, "too_close_to_tell": 3}, "mean_difference": -0.0433, "mean_absolute_difference_as_percent_of_the_mean_size": 31.0, "mean_absolute_difference_in_changes_between_members_as_percent_of_their_mean_size": null}, "ωB97M-V against r²SCAN+rVV10": {"on_each_member's_sign": {"agree": 3, "disagree": 0}, "on_each_pair's_order": {"agree": 0, "disagree": 0, "too_close_to_tell": 3}, "mean_difference": -0.02, "mean_absolute_difference_as_percent_of_the_mean_size": 14.3, "mean_absolute_difference_in_changes_between_members_as_percent_of_their_mean_size": null}}}]}